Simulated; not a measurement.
{"formula": "La3AsTe6", "space_group": "Cmc2_1", "property": "band gap", "method": {"name": "HSE06, without phonons or spin–orbit coupling, but for the values that name the coupling", "program": "dft", "known_error": "In our tests on 150 semiconductors to which it gave 1 to 4 eV, HSE06 missed the measured gap by 0.3 eV on average, and was up to about 1 eV too narrow in ionic ones."}, "notes": ["HSE06's band edges were sought on its k-mesh, at points where the ground state's bands lie at or near their edges, and where its own levels pointed to a narrower gap. So a place that symmetry doesn't fix is usually taken from those bands, and is only rough.", "The change that spin–orbit coupling makes to the gap is from HSE06 made self-consistent with it.", "In our tests on 16 gaps under 4 eV, HSE06 with the coupling was 0.2 eV narrower than measured on average, and it can be 1 eV narrower in an ionic crystal.", "Coordinates of k are in the reciprocal axes of the conventional cell."], "caution": "The crystal's structure or ground state is in some doubt; see the notes after the results.", "values": {"band_gap_eV": 1.08, "gap_type": "indirect", "valence_top_at": "near k = (0.11, 0, 0.18)", "conduction_bottom_at": "near k = (0, 1, 0.14)", "least_direct_gap_eV": 1.17, "least_direct_gap_at": "zone-boundary point k = (0, 1, 0)", "band_gap_with_spin_orbit_eV": 0.98, "least_direct_gap_with_spin_orbit_eV": 1.11}, "structure": {"cell": {"a": 12.329, "b": 15.305, "c": 7.655}, "sites": [["La", "4a", 0, 0.0986, 0], ["La", "8b", 0.1804, 0.4017, 0.1098], ["As", "4a", 0, 0.3186, 0.6358], ["Te", "4a", 0, 0.2674, 0.2751], ["Te", "4a", 0, 0.4818, 0.8456], ["Te", "8b", 0.163, 0.2427, 0.8055], ["Te", "8b", 0.1633, 0.0344, 0.3048]], "relaxed_in": "r²SCAN+rVV10", "starting_structure": "a guess, made by putting other elements into a known structure and scaling its cell"}, "ground_state": {"method": "r²SCAN+rVV10", "program": "dft", "energy_above_hull_meV_per_atom": 156, "band_gap_eV": 0.81, "band_gap_with_spin_orbit_eV": 0.72, "magnetic_order": "none"}, "notes_on_the_results": {"notes": ["The remaining notes are on the crystal's structure and ground state.", "The crystal's relaxation moved far from the starting structure."]}, "run_times": {"this_property": ["HSE06 single point with band energies, 2 runs (20 atoms): 37 s (8 k-points, bands at 2 k-points) and 53 s (16 k-points, bands at 3 k-points) on 32 vCPUs (AMD EPYC).", "HSE06+SOC single point with band energies (20 atoms, 8 k-points, bands at 2 k-points): 6.1 min on 32 vCPUs (AMD EPYC).", "Together these used 4.0 vCPU-hours."]}}